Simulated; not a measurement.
{"series": "Covers on the 2.90 nm (110) film of Mo (bcc)", "what_changes": "the element on its upper face, at 7.1 atoms per nm²", "about": "These values are gathered from the members' own records, and the series may have further members that aren't given here. A pair of members is compared in the methods that have both. The methods disagree on it if two put it in opposite orders, each by more than any stated margin, and it's otherwise too close to tell if one is within that margin. Signs are counted likewise. A percentage is null where the mean size is within the margin. Agreement between methods doesn't show that they're right.", "quantities": [{"quantity": "the change in the ballistic conductance along [1-1-1], in % of the bare film's", "methods_and_checks": ["Plane-wave DFT in VASP, for perfect, free-standing cuts through the crystal, relaxed in r²SCAN, and scaled to each other method's lattice. The cover has one atom in every 2 repeats of the bare film, or 7.1 per nm². It's perfectly ordered, so it changes the bands but scatters nothing. Its atoms lie 3.2 Å apart, in rows that are 4.5 Å apart and run at 55° to [1-1-1] and 0° to [001]. Sizes are nominal. The ballistic conductance counts the open channels at 300 K, and isn't a resistivity. It hasn't been checked against measurements."], "members": [{"member": "F", "r²SCAN": -16.0, "PBEsol": -16.0, "RPBE": -16.0}, {"member": "H", "r²SCAN": -8.0, "PBEsol": -10.0, "RPBE": -9.0}, {"member": "N", "r²SCAN": -22.0, "PBEsol": -22.0, "RPBE": -23.0}], "agreement": {"margin": 3.0, "all methods": {"on_each_member's_sign": {"agree": 3, "disagree": 0}, "on_each_pair's_order": {"agree": 3, "disagree": 0}}, "PBEsol against r²SCAN": {"on_each_member's_sign": {"agree": 3, "disagree": 0}, "on_each_pair's_order": {"agree": 3, "disagree": 0}, "mean_difference": -0.667, "mean_absolute_difference_as_percent_of_the_mean_size": 4.3, "mean_absolute_difference_in_changes_between_members_as_percent_of_their_mean_size": 14.3}, "RPBE against r²SCAN": {"on_each_member's_sign": {"agree": 3, "disagree": 0}, "on_each_pair's_order": {"agree": 3, "disagree": 0}, "mean_difference": -0.667, "mean_absolute_difference_as_percent_of_the_mean_size": 4.3, "mean_absolute_difference_in_changes_between_members_as_percent_of_their_mean_size": 7.1}}}, {"quantity": "the change in the ballistic conductance along [001], in % of the bare film's", "methods_and_checks": ["Plane-wave DFT in VASP, for perfect, free-standing cuts through the crystal, relaxed in r²SCAN, and scaled to each other method's lattice. The cover has one atom in every 2 repeats of the bare film, or 7.1 per nm². It's perfectly ordered, so it changes the bands but scatters nothing. Its atoms lie 3.2 Å apart, in rows that are 4.5 Å apart and run at 55° to [1-1-1] and 0° to [001]. Sizes are nominal. The ballistic conductance counts the open channels at 300 K, and isn't a resistivity. It hasn't been checked against measurements."], "members": [{"member": "F", "r²SCAN": -18.0, "PBEsol": -18.0, "RPBE": -19.0}, {"member": "H", "r²SCAN": -13.0, "PBEsol": -13.0, "RPBE": -13.0}, {"member": "N", "r²SCAN": -28.0, "PBEsol": -28.0, "RPBE": -28.0}], "agreement": {"margin": 3.0, "all methods": {"on_each_member's_sign": {"agree": 3, "disagree": 0}, "on_each_pair's_order": {"agree": 3, "disagree": 0}}, "PBEsol against r²SCAN": {"on_each_member's_sign": {"agree": 3, "disagree": 0}, "on_each_pair's_order": {"agree": 3, "disagree": 0}, "mean_difference": 0.0, "mean_absolute_difference_as_percent_of_the_mean_size": 0.0, "mean_absolute_difference_in_changes_between_members_as_percent_of_their_mean_size": 0.0}, "RPBE against r²SCAN": {"on_each_member's_sign": {"agree": 3, "disagree": 0}, "on_each_pair's_order": {"agree": 3, "disagree": 0}, "mean_difference": -0.333, "mean_absolute_difference_as_percent_of_the_mean_size": 1.7, "mean_absolute_difference_in_changes_between_members_as_percent_of_their_mean_size": 6.7}}}]}